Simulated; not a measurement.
{"formula": "Fr6Br3Cl2", "space_group": "C2/m", "property": "Bader charges", "method": {"name": "r²SCAN+rVV10, with Bader's analysis of the density", "program": "our DFT code", "known_error": "In our tests on over 100 crystals, our DFT code's and VASP's mean charges of an element differed by 0.01 e in the median, and by about 0.3 e at most, in perchlorates, where our DFT code's match a calculation with all the electrons."}, "notes": ["A Bader charge is not an oxidation state: in a salt it's usually smaller, and in an alloy it also counts how the atoms share the space.", "Our own script averages the atoms' charges, and gives any maximum of the density on a bond between two like atoms of a non-metal or metalloid to those atoms.", "Electrons between the atoms, as in an electride, count as an atom's unless the density has a maximum there.", "The values leave out spin–orbit coupling.", "The remaining notes are on the crystal's structure and ground state.", "Nearly all the compounds of Fr from which the hull is built are copies of like elements' compounds, so a missing competing phase is likelier than usual.", "Without a U, r²SCAN+rVV10 can turn an insulating oxide or halide with moments into a metal.", "r²SCAN+rVV10 can give a metal moments that are too large, or that the real one lacks, and can choose the wrong order."], "caution": "The crystal's structure or ground state is in some doubt; see the notes after the results.", "structure": {"cell": {"a": 8.868, "b": 15.366, "c": 8.909, "beta": 109.37}, "sites": [["Fr", "4i", 0.2423, 0, 0.7389], ["Fr", "8j", 0.2513, 0.1687, 0.2603], ["Br", "2a", 0, 0, 0], ["Br", "4g", 0, 0.3344, 0], ["Cl", "4h", 0, 0.1669, 0.5]], "relaxed_in": "r²SCAN+rVV10", "starting_structure": "a guess, made by putting other elements into another crystal's structure, with its cell estimated from like compounds, by learned potentials and a fit to DFT's volumes"}, "values": {"mean_charges_e": {"Fr": 0.77, "Br": -0.85, "Cl": -0.88}, "mean_basin_volumes_Å3": {"Fr": 51.6, "Br": 49.0, "Cl": 40.9}, "electrons_outside_the_atoms_per_formula_unit": 0.28}, "ground_state": {"method": "r²SCAN+rVV10", "program": "our DFT code", "energy_above_hull_meV_per_atom": 67, "magnetic_order": "ferromagnetic", "kind_of_order_is_decided_in_this_method": false}, "notes_on_the_results": {"notes": ["The density has maxima away from the nuclei, whose 0.28 electrons per formula unit belong to no atom.", "The basins leave out 6% of the cell, where the density is under 0.001 electrons per bohr³ or belongs to no atom.", "The remaining notes are on the crystal's structure and ground state.", "The magnetic order is undecided, since a rougher run with opposed spins, which are slight within the atomic spheres, ended near or below parallel spins and wasn't followed up."]}, "run_times": {"this_property": ["Our DFT code, r²SCAN+rVV10 single point with Bader charges (11 atoms, 180 k-points, spin-polarised): 2.2 min on 16 vCPUs (Intel Xeon)."]}}